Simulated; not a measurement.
{"property": "ideal tensile strength", "host": "AlN", "host_structure": "zinc-blende", "load": "tension along [1 1 0]", "series": ["Ideal strengths of zinc-blende AlN", "The ideal strength of zinc-blende crystals in tension along [1 1 0]"], "definition": "The crystal is stretched along [1 1 0], which is z, with its atoms and the other five stresses relaxed. The x axis is along [0 0 1]. The ideal strength is the first peak of the true stress against the engineering strain, along a path that keeps the cell's periodicity and the symmetry that the load leaves. It is an upper bound for a crystal with no defects, and real ones usually fail far below it.", "method": "r²SCAN, PBEsol and RPBE each relaxed the crystal and followed its own path, in VASP 6.6.1 (a patched build), in a cell of 2 atoms with 13,824 k-points and Gaussian smearing of 0.1 eV. All values are from plane waves to 600 eV and the PAW datasets Al and N_GW_new. Stresses were corrected for the basis's Pulay stress. An optimiser of ours relaxed whatever the load's symmetry leaves free, until what was left should change the stress by about 1% or 0.02 GPa, though a point, even the peak, can be some 6% high where the crystal is about to give way. The highest point was then nudged, within that symmetry, and relaxed again more tightly. A fall of under 2% or 0.03 GPa isn't counted as a peak. The peak is the highest calculated point, so its strain can be off by half a step, and its stress can be about 2% low. HSE06 is a single point at r²SCAN's peak, on 343 k-points. Its stress is the slope of its energy along that path, with r²SCAN's change to the finer mesh added, so it only estimates its own peak. The runs had no spin. r²SCAN's path was tested near its highest stress, and further back if it was unstable there. The test took the phonons by finite displacements (Phonopy), at the 16 wavevectors of a supercell of 32 atoms with 108 k-points, and long waves in every direction from the elastic constants under that stress. It misses instabilities at other wavevectors, and any that has healed by that strain. Wavevectors are in the conventional cell's reciprocal vectors. Gaps are those on the k-mesh. There is no spin–orbit coupling, zero-point motion or temperature.", "known_errors": "On the cases calculated so far, the main method missed its check against published measurements, most of them taken from abstracts or at second hand: the limit in tension should be at least the strength of the best whiskers, nanowires and sheets, and was 2.4 times that at the median of 31 axes. But it was over 10% below in 5, mostly fcc metals along [1 1 0], whose measurements are themselves doubtful. Over all, the order was right in 84% of the pairs whose measurements differ by over 30%. In a sample of cases, a finer k-mesh with less smearing moved most peaks by under 1%, but several metals' by up to 7%. Where a curve pauses, the mesh can also decide whether that pause counts as the first peak, and so change the value severalfold. Single points in a second code, our DFT code, on the same structures gave most peak stresses within 2%, and all over 1 GPa within 6%. Where PBEsol's peak was estimated in the same way as HSE06's, as a test, it missed that functional's own by 1% at the median, but by over 10% in a few cases.", "peak_stress_GPa": {"r2SCAN": 33.0, "PBEsol": 26.9, "RPBE": 30.0, "HSE06": 31.2}, "agreement": "The methods span 6.1 GPa, or 20% of their mean size.", "strain_at_the_peak_percent": {"r2SCAN": 18.6, "PBEsol": 17.5, "RPBE": 19.3}, "how_the_path_ends": {"r2SCAN, PBEsol and RPBE": "The stress passes through a smooth peak."}, "earlier_instability": "In r²SCAN no tested phonon or long wave is clearly unstable at a strain of 17.5%, where the stress is 99% of its highest.", "peak_stress_over_modulus_under_this_load_r2SCAN": 0.096, "unstrained_crystal": {"space_group": "F-43m (216)", "conventional_cell_to_which_the_indices_refer": {"r2SCAN": {"a_ang": 4.367}, "PBEsol": {"a_ang": 4.379}, "RPBE": {"a_ang": 4.426}}, "modulus_under_this_load_from_the_elastic_constants_r2SCAN_GPa": 343, "the_same_from_a_parabola_through_the_path's_first_three_points_r2SCAN_GPa": 347, "structure_r2SCAN": {"cell_ang": [[2.183, -1.544, 1.544], [2.183, 1.544, 1.544], [0.0, 0.0, 3.088]], "atoms_ang": ["Al 0.000 0.000 0.000", "N 1.092 0.000 1.544"]}}, "path_r2SCAN": {"columns": ["strain_percent", "stress_GPa", "energy_meV_per_atom", "volume_change_percent", "strain_along_x_percent", "strain_along_y_percent", "the_Al–N_bond_that_stretches_most_ang", "gap_eV"], "rows": ["0.0 | -0.03 | 0.0 | 0.0 | 0.0 | 0.0 | 1.891 | 3.93", "1.0 | 3.33 | 1.1 | 0.6 | -0.6 | 0.1 | 1.897 | 3.86", "2.5 | 7.98 | 6.5 | 1.3 | -1.5 | 0.3 | 1.906 | 3.75", "5.0 | 14.7 | 24.6 | 2.3 | -3.3 | 0.8 | 1.922 | 3.56", "7.5 | 20.4 | 52.2 | 3.2 | -5.2 | 1.2 | 1.938 | 3.39", "10.0 | 24.9 | 87.2 | 3.7 | -7.3 | 1.7 | 1.954 | 3.24", "12.5 | 28.6 | 127.7 | 3.9 | -9.6 | 2.1 | 1.97 | 3.11", "15.0 | 31.3 | 171.9 | 3.6 | -12.1 | 2.5 | 1.985 | 3.01", "17.5 | 32.8 | 218.1 | 2.6 | -15.0 | 2.7 | 1.994 | 2.94", "18.6 | 33.0 | 238.5 | 1.9 | -16.3 | 2.7 | 1.998 | 2.92", "20.0 | 32.7 | 263.9 | 0.6 | -18.3 | 2.6 | 2.0 | 2.91"]}, "tests_of_stability_r2SCAN": {"columns": ["strain_percent", "lowest_phonon", "stiffness_of_the_softest_long_wave_GPa"], "rows": ["17.5 | 6.30 THz at q = (0, 0.5, -0.5) | 7.1"]}, "path_PBEsol_strain_percent_and_stress_GPa": "0.0 0.0; 1.0 3.0; 2.5 7.14; 5.0 13.2; 7.5 18.1; 10.0 22.0; 12.5 25.0; 15.0 26.8; 17.5 26.9; 18.8 26.7; 20.0 22.8", "path_RPBE_strain_percent_and_stress_GPa": "0.0 0.0; 1.0 2.97; 2.5 7.06; 5.0 13.1; 7.5 18.1; 10.0 22.2; 12.5 25.5; 15.0 28.0; 17.5 29.7; 19.3 30.0; 20.0 29.9; 21.2 29.5", "at_the_highest_stress_r2SCAN": {"space_group": "Imm2 (44)", "stresses_xx_yy_zz_yz_xz_xy_GPa_tension_positive": [0.0, 0.01, 33.0, 0.0, 0.0, 0.0], "bonds_in_the_cell_with_their_lengths_unstrained_and_here_ang": ["2 Al–N: 1.89 to 2.00", "2 Al–N: 1.89 to 1.89"], "structure": {"cell_ang": [[1.827, -1.586, 1.831], [1.827, 1.586, 1.831], [0.0, 0.0, 3.662]], "atoms_ang": ["Al 0.057 0.000 0.000", "N 0.856 0.000 1.831"]}}, "gaps_there_on_HSE06's_mesh_eV": {"HSE06": 3.78, "r2SCAN": 3.24}, "run_times": ["r²SCAN relaxation of the crystal, in VASP (2 atoms): 130 s on 16 vCPUs (AMD EPYC).", "r²SCAN relaxations along the path, in VASP, 2 runs (2 atoms): 416 to 1,333 s each on 16 vCPUs (Intel Xeon).", "HSE06 single point at the peak, in VASP (2 atoms): 73 s on 32 vCPUs (Intel Xeon).", "r²SCAN single point at the peak, in VASP (2 atoms): 16 s on 16 vCPUs (AMD EPYC).", "r²SCAN phonons and stiffness of the unstrained crystal, in VASP (32 atoms): 1,236 s on 32 vCPUs (AMD EPYC).", "r²SCAN phonons and stiffness of the strained crystal, in VASP (32 atoms): 1,417 s on 32 vCPUs (AMD EPYC).", "PBEsol relaxation of the crystal, in VASP (2 atoms): 18 s on 16 vCPUs (AMD EPYC).", "PBEsol relaxations along the path, in VASP (2 atoms): 451 s on 16 vCPUs (Intel Xeon).", "RPBE relaxation of the crystal, in VASP (2 atoms): 22 s on 16 vCPUs (AMD EPYC).", "RPBE relaxations along the path, in VASP (2 atoms): 682 s on 16 vCPUs (AMD EPYC)."]}